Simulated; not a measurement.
{"series": "Core-level shifts of the host's atoms around a guest on a site of O next to N on a site of O in monoclinic ZrO₂", "what_changes": "the guest and the charge, and with them at times the shape or the kind of site", "about": "These values are gathered from the members' own records, and the series may have further members that aren't given here. A pair of members is compared in the methods that have both. The methods disagree on it if two put it in opposite orders, each by more than any stated margin, and it's otherwise too close to tell if one is within that margin. Signs are counted likewise. A percentage is null where the mean size is within the margin. Agreement between methods doesn't show that they're right.", "quantities": [{"quantity": "the Zr 3d shift of the defect's own Zr, or else of the one whose bonds it changes most, or if our count of bonds finds none, of the one within 5.5 Å that has the largest initial-state shift, against its own site in the perfect crystal (or, if it's on none, the mean of the sites), in eV", "methods_and_checks": ["Each is a ΔSCF shift in VASP, with a whole core hole, on r²SCAN's structure in a cell of 144 sites, and is positive for a higher binding energy. A small v is a vacancy. This method missed its lab check: r²SCAN's shifts of hosts' atoms were a mean 56% off those measured for the same bonds at surfaces, at interfaces and in films, mostly too large at charged defects and too small at neutral ones, and its shifts of guests were 89% off. That of Si–H in silicon had the wrong sign, and no metal's line was checked."], "members": [{"member": "C_O–N_O(+1)", "note": "The Zr is on or near a site of its own, 2.2 Å from the nearest part of the defect, and has 5 O at 2.11 to 2.18 Å, 1 N at 2.15 Å and 1 C at 2.34 Å. The empty site of O is of kind 2 of 2, which has 3 Zr at 2.05 to 2.16 Å in the perfect crystal. The site of O that holds N is of kind 2 of 2, which has 3 Zr at 2.05 to 2.16 Å in the perfect crystal. Another Zr's initial-state shift in r²SCAN is the other way, +0.40 eV against this one's -0.24. With the hole the far atoms feel only part of the charge that they do of a hole in the perfect crystal (68% in r²SCAN, 67% in HSE06 and 71% in PBEsol). So some charge may have fallen towards that hole, or another final state may lie close by, and this shift is less sure.", "r²SCAN": -0.69, "HSE06": -0.78, "PBEsol": -0.55}, {"member": "C_O–N_O(+3)", "note": "The Zr is on or near a site of its own, 2.4 Å from the nearest part of the defect, and has 5 O at 2.02 to 2.12 Å, 1 N at 2.37 Å and 1 C at 2.49 Å. The empty site of O is of kind 2 of 2, which has 3 Zr at 2.05 to 2.16 Å in the perfect crystal. The site of O that holds N is of kind 2 of 2, which has 3 Zr at 2.05 to 2.16 Å in the perfect crystal.", "r²SCAN": 0.78, "HSE06": 0.85, "PBEsol": 0.75}, {"member": "Cl_O–N_O(0)", "note": "The Zr is on or near a site of its own, 2.1 Å from the nearest part of the defect, and has 5 O at 2.05 to 2.21 Å, 1 N at 2.12 Å and 1 Cl at 2.44 Å. The site of O that holds Cl is of kind 2 of 2, which has 3 Zr at 2.05 to 2.16 Å in the perfect crystal. The site of O that holds N is of kind 1 of 2, which has 4 Zr at 2.15 to 2.27 Å in the perfect crystal. Another Zr's initial-state shift in r²SCAN is the other way, +0.23 eV against this one's -0.26.", "r²SCAN": -0.45, "HSE06": -0.47, "PBEsol": -0.43}, {"member": "F_O–N_O(0)", "note": "The Zr is on or near a site of its own, 2.1 Å from the nearest part of the defect, and has 5 O at 2.06 to 2.26 Å, 1 N at 2.12 Å and 1 F at 2.32 Å. The site of O that holds F is of kind 2 of 2, which has 3 Zr at 2.05 to 2.16 Å in the perfect crystal. The site of O that holds N is of kind 1 of 2, which has 4 Zr at 2.15 to 2.27 Å in the perfect crystal.", "r²SCAN": -0.3, "HSE06": -0.31, "PBEsol": -0.26}], "agreement": {"margin": 0.1, "all methods": {"on_each_member's_sign": {"agree": 4, "disagree": 0}, "on_each_pair's_order": {"agree": 6, "disagree": 0}}, "HSE06 against r²SCAN": {"on_each_member's_sign": {"agree": 4, "disagree": 0}, "on_each_pair's_order": {"agree": 6, "disagree": 0}, "mean_difference": -0.0125, "mean_absolute_difference_as_percent_of_the_mean_size": 8.6, "mean_absolute_difference_in_changes_between_members_as_percent_of_their_mean_size": 10.7}, "PBEsol against r²SCAN": {"on_each_member's_sign": {"agree": 4, "disagree": 0}, "on_each_pair's_order": {"agree": 6, "disagree": 0}, "mean_difference": 0.0425, "mean_absolute_difference_as_percent_of_the_mean_size": 10.4, "mean_absolute_difference_in_changes_between_members_as_percent_of_their_mean_size": 11.6}}}]}